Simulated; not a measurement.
{"material": "amorphous La₆₀Si₄₀ oxide", "family": "silicate, aluminate and oxynitride glasses", "design": {"Al": 0, "Mg": 0, "Sr": 0, "La": 60, "Y": 0, "Sc": 0, "Ta": 0, "Ti": 0, "nitrogen": 0}, "nominal_atomic_percent": {"La": 22.22, "Si": 14.81, "O": 62.96}, "method": "One small cell of this glass, which a learned potential quenched from the melt. r²SCAN in the DFT code relaxed the atoms without spin, in a cell whose volume the potential had set, and HSE06 was run on the result. A gap lies between a cell's highest filled and lowest empty levels at Γ, so tail and defect states count. The formation energy is from the elements' crystals and O₂ and N₂ molecules, with no correction. The quench is many orders of magnitude faster than any real melt's, and the glass has no hydrogen or pores, so a deposited film may be denser or lighter. This composition may crystallise or unmix when it is really melted.", "check_against_measurements": "None of these values has been checked against measurements.", "atoms_in_the_cell": {"La": 18, "O": 51, "Si": 12}, "shows_crystalline_order": false, "formation_energy_ev_per_atom": -3.411, "r2scan_gap_ev": 4.475, "hse06_gap_ev": 5.599, "relaxation": {"converged": true, "steps": 12, "energy_change_ev": -0.17, "largest_force_left_ev_per_angstrom": 0.021}, "structure_from_the_learned_potential": {"cubic_cell_side_angstrom": 10.687, "positions_angstrom": {"La": [[2.097, 10.442, 7.064], [6.604, 10.1, 7.921], [9.529, 7.93, 0.903], [0.621, 10.486, 2.82], [3.037, 3.735, 8.004], [5.836, 6.492, 10.181], [8.204, 0.836, 0.744], [4.158, 9.61, 0.923], [9.947, 1.987, 8.324], [9.187, 8.42, 4.921], [8.461, 4.808, 3.559], [1.452, 3.477, 0.871], [6.479, 2.666, 6.395], [0.69, 2.991, 5.204], [2.001, 7.02, 9.722], [4.116, 5.087, 4.141], [3.7, 1.677, 3.757], [9.295, 5.919, 7.747]], "O": [[9.57, 0.124, 4.715], [2.599, 8.783, 2.577], [10.567, 5.171, 4.45], [0.279, 7.145, 6.114], [7.247, 4.325, 1.323], [4.194, 3.038, 5.581], [7.346, 0.858, 3.391], [10.642, 10.223, 7.879], [8.604, 9.832, 9.646], [3.376, 8.433, 7.116], [10.055, 3.949, 7.127], [8.39, 5.771, 10.119], [0.454, 1.456, 10.378], [5.376, 0.245, 9.884], [6.423, 4.648, 4.972], [8.678, 2.671, 4.879], [9.076, 9.899, 1.898], [2.494, 10.385, 9.465], [0.684, 9.562, 0.469], [8.224, 7.079, 2.855], [10.285, 7.8, 9.113], [5.75, 7.909, 8.235], [5.941, 0.21, 5.523], [5.028, 10.548, 2.982], [2.054, 6.623, 4.001], [7.992, 6.521, 5.65], [2.319, 0.713, 1.314], [4.742, 4.748, 0.492], [7.84, 1.28, 7.687], [5.189, 6.643, 6.048], [9.698, 1.808, 2.649], [0.151, 8.142, 3.153], [1.837, 0.67, 4.744], [6.83, 8.904, 3.893], [6.525, 8.273, 1.2], [5.17, 2.373, 8.331], [8.569, 8.669, 7.308], [1.329, 6.703, 1.32], [8.782, 3.026, 10.235], [3.89, 6.067, 8.299], [1.526, 2.063, 7.258], [6.899, 5.081, 7.527], [5.586, 6.6, 3.08], [5.21, 3.356, 2.735], [3.937, 7.651, 10.624], [5.917, 2.356, 0.35], [3.399, 2.391, 10.141], [2.193, 3.37, 3.156], [2.028, 4.988, 5.953], [9.805, 4.649, 1.417], [1.595, 4.748, 9.638]], "Si": [[6.619, 5.802, 6.106], [6.262, 10.441, 4.004], [4.469, 7.305, 7.409], [9.585, 9.161, 8.497], [1.608, 7.532, 2.679], [8.63, 4.423, 0.338], [1.487, 0.205, 10.626], [4.876, 1.819, 9.831], [1.038, 6.048, 5.205], [6.696, 7.685, 2.717], [8.828, 1.345, 3.953], [5.684, 3.715, 1.255]]}}, "structure_relaxed_by_dft": {"cubic_cell_side_angstrom": 10.687, "positions_angstrom": {"La": [[2.17, 10.521, 7.108], [6.581, 10.123, 7.897], [9.54, 7.939, 0.903], [0.681, 10.452, 2.886], [3.056, 3.785, 8.078], [5.854, 6.559, 10.195], [8.339, 0.843, 0.735], [4.154, 9.609, 0.989], [9.943, 1.957, 8.352], [9.174, 8.401, 4.93], [8.464, 4.776, 3.546], [1.36, 3.492, 0.926], [6.491, 2.688, 6.401], [0.711, 2.961, 5.247], [1.985, 7.063, 9.781], [4.098, 5.095, 4.104], [3.69, 1.721, 3.728], [9.262, 5.879, 7.771]], "O": [[9.545, 0.098, 4.713], [2.585, 8.766, 2.644], [10.545, 5.152, 4.454], [0.265, 7.132, 6.114], [7.252, 4.264, 1.314], [4.211, 3.091, 5.52], [7.379, 0.867, 3.325], [10.678, 10.227, 7.869], [8.669, 9.833, 9.661], [3.567, 8.609, 7.045], [9.962, 3.905, 7.155], [8.361, 5.808, 10.151], [0.308, 1.299, 10.5], [5.291, 0.175, 9.856], [6.429, 4.664, 4.922], [8.635, 2.644, 4.877], [9.138, 9.899, 1.899], [2.441, 10.375, 9.482], [0.772, 9.409, 0.505], [8.187, 7.068, 2.85], [10.306, 7.796, 9.096], [5.84, 7.856, 8.202], [5.996, 0.266, 5.494], [5.043, 10.598, 2.974], [2.059, 6.598, 4.052], [7.98, 6.514, 5.697], [2.292, 0.669, 1.342], [4.829, 4.701, 0.265], [7.831, 1.281, 7.709], [5.162, 6.618, 6.03], [9.761, 1.822, 2.689], [0.138, 8.094, 3.168], [1.834, 0.755, 4.79], [6.837, 8.936, 3.892], [6.566, 8.341, 1.195], [5.089, 2.244, 8.266], [8.586, 8.718, 7.298], [1.402, 6.61, 1.392], [8.863, 3.096, 10.215], [3.795, 6.19, 8.266], [1.524, 2.112, 7.321], [6.831, 5.036, 7.501], [5.517, 6.682, 2.993], [5.116, 3.408, 2.61], [3.939, 7.68, 10.657], [5.936, 2.292, 0.288], [3.391, 2.379, 10.156], [2.179, 3.422, 3.15], [1.981, 4.95, 5.978], [9.787, 4.705, 1.437], [1.559, 4.747, 9.671]], "Si": [[6.591, 5.787, 6.091], [6.283, 10.48, 3.975], [4.507, 7.364, 7.387], [9.62, 9.163, 8.484], [1.613, 7.494, 2.726], [8.626, 4.458, 0.343], [1.444, 0.124, 10.671], [4.841, 1.755, 9.805], [1.014, 6.018, 5.219], [6.684, 7.723, 2.701], [8.841, 1.334, 3.949], [5.683, 3.68, 1.141]]}}, "run_times": ["a learned potential's quench at 7 K/ps in LAMMPS, 4 melts to a run, 4 runs (397 to 402 atoms): 2,289 to 2,707 s each on 4 vCPUs (Intel Xeon).", "a learned potential's quench of 6 small cells in LAMMPS (81 atoms): 216 s on 4 vCPUs (AMD EPYC).", "r²SCAN relaxation, 6 runs (81 atoms): 46 to 167 s each on 16 vCPUs (AMD EPYC, Intel Xeon).", "r²SCAN single point, 6 runs (81 atoms): 10 to 16 s each on 16 vCPUs (AMD EPYC, Intel Xeon).", "HSE06 single point, 6 runs (81 atoms): 19 to 30 s each on 16 vCPUs (AMD EPYC, Intel Xeon)."]}